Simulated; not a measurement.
{"subject": "Segregation of Ru to the Σ9 (114)[1-10] symmetric tilt boundary of Mo (bcc)", "series": ["Guests at the Σ9 (114)[1-10] symmetric tilt boundary of Mo (bcc), in which the guest changes", "Ru at the grain boundaries of Mo (bcc), in which the boundary changes", "Ru at the Σ9 (114)[1-10] symmetric tilt boundary of bcc metals, in which the host changes"], "method": "Plane-wave PAW r²SCAN, at a cutoff of 450 eV, with no spin–orbit coupling, zero-point energy or entropy. The periodic cell has 144 sites and one guest for every 0.84 nm² of the boundary, 8.9 Å from its images. Its size is fixed, and its second boundary, whose atoms are held, is 13.6 Å away. The learned potential PET-MAD proposed forms at the boundary from 25 starts. r²SCAN relaxed 7 of those forms, mostly the likeliest to be lowest. The perfect crystal, in a cell of 128 sites, was searched likewise. The starts had the guest both on sites and in holes, and an atom that it replaces goes to the perfect crystal. A guest beside a vacancy wasn't tried, and a large one may lie lower there. Relaxations ran to 0.015 eV/Å, looser than the program's default, on 5 k-points with a Gaussian smearing of 0.25 eV. Each energy is a single point on 24 k-points, at a smearing of 0.15 eV, with a search for lower electronic states, extrapolated to no smearing. In those the program solves a few k-points and interpolates to the rest, which isn't its default, and the search's trials take a coarser mesh. The other cells' meshes are about as dense. The other methods are such single points on r²SCAN's lowest structures, scaled to their own volume of Mo: PBEsol (360 eV, lengths × 0.9932) and RPBE (360 eV, lengths × 1.008). Neighbours are an element's atoms up to 1.25 times as far as its nearest. A segregation energy is a form's energy less that of the guest's lowest form in the perfect crystal, so a negative one means that the boundary binds it. Whether the guest would dissolve or precipitate isn't tested.", "known_errors": "In our tests on 14 cases in metals, twice the area moved the lowest segregation energy by 0.04 eV on average (6% of the mean size, and at most 0.20 eV), and the change in the work of separation by 0.05 eV on average (5% of the mean size, and at most 0.39 eV). Harder searches on other potentials found a form over 0.05 eV lower, in the bulk or at the boundary, in none of 40 random cases, and on the faces in 1 of 40.", "lab_check": "This sort missed its lab check, of segregation energies in metals. Differences between guests' enthalpies in one metal were off by 0.43 eV, or 139% of their measured size. The median of three of our higher-energy boundaries stood for a polycrystal. Ours is the lowest site's energy at 0 K, while a measurement is made hot, and averages over many sites.", "clean_boundary": {"method": "r²SCAN", "crystal": "bcc", "sigma": 9, "disorientation_deg": 38.94, "energy_J_m2": 2.092, "excess_volume_A": 0.28, "work_of_separation_J_m2": 4.62, "roomiest_hole_radius_A": 2.16, "roomiest_hole_radius_in_the_bulk_A": 1.76, "repeat_in_coincidence_cells": 1, "found_by": "A search of 4,079 trials on interatomic potentials, ranked by the learned PET-MAD, varied the grains' slide, the boundary's number of atoms and its repeat, at the crystal's composition. r²SCAN relaxed the lowest candidates, and this is the lowest of those that ended soundly, or the simplest that ties with it."}, "in_the_perfect_crystal": [{"form": "in place of Mo", "r²SCAN": {"site_without_the_guest": {"neighbours": "14 Mo at a mean 2.91 Å", "Voronoi_volume_A3": 15.6}, "guest_to_neighbours_A": {"Mo": [2.74, 2.74, 2.74, 2.74, 2.74, 2.74, 2.74, 2.74, 3.12, 3.12, 3.12, 3.12, 3.12, 3.12]}, "guest_Voronoi_volume_A3": 15.7, "largest_move_of_the_host_A": 0.03, "guest_Bader_charge_e": -0.86}}], "at_the_boundary": [{"form": "in place of Mo, on the plane (the tightest site)", "such_places_per_nm2": 4.75, "r²SCAN": {"site_without_the_guest": {"neighbours": "11 Mo at a mean 2.78 Å", "Voronoi_volume_A3": 15.1}, "guest_to_neighbours_A": {"Mo": [2.5, 2.56, 2.66, 2.66, 2.66, 2.66, 2.66, 2.93, 2.94, 3.0, 3.0]}, "guest_Voronoi_volume_A3": 14.7, "largest_move_of_the_host_A": 0.07, "guest_Bader_charge_e": -1.05, "segregation_energy_eV": -1.17}}, {"form": "in place of Mo, 1.5 Å from the plane", "such_places_per_nm2": 4.75, "r²SCAN": {"site_without_the_guest": {"neighbours": "13 Mo at a mean 2.89 Å", "Voronoi_volume_A3": 15.7}, "guest_to_neighbours_A": {"Mo": [2.59, 2.6, 2.66, 2.66, 2.68, 2.68, 2.71, 3.01, 3.09, 3.15, 3.15]}, "guest_Voronoi_volume_A3": 16.0, "largest_move_of_the_host_A": 0.45, "guest_Bader_charge_e": -0.92, "segregation_energy_eV": -0.8}}, {"form": "in place of Mo, 1.3 Å from the plane", "such_places_per_nm2": 4.75, "r²SCAN": {"site_without_the_guest": {"neighbours": "11 Mo at a mean 2.84 Å", "Voronoi_volume_A3": 16.3}, "guest_to_neighbours_A": {"Mo": [2.6, 2.6, 2.66, 2.66, 2.69, 2.69, 2.69, 3.03, 3.12, 3.16, 3.16]}, "guest_Voronoi_volume_A3": 16.0, "largest_move_of_the_host_A": 0.07, "guest_Bader_charge_e": -0.9, "segregation_energy_eV": -0.8}}, {"form": "in place of Mo, 1.9 Å from the plane", "such_places_per_nm2": 4.75, "r²SCAN": {"site_without_the_guest": {"neighbours": "9 Mo at a mean 2.82 Å", "Voronoi_volume_A3": 16.7}, "guest_to_neighbours_A": {"Mo": [2.5, 2.6, 2.66, 2.66, 2.67, 2.82, 3.06, 3.06, 3.06]}, "guest_Voronoi_volume_A3": 16.6, "largest_move_of_the_host_A": 0.1, "guest_Bader_charge_e": -0.83, "segregation_energy_eV": -0.66}}, {"form": "in place of Mo, 2.6 Å from the plane", "such_places_per_nm2": 4.75, "r²SCAN": {"site_without_the_guest": {"neighbours": "14 Mo at a mean 2.93 Å", "Voronoi_volume_A3": 16.1}, "guest_to_neighbours_A": {"Mo": [2.67, 2.68, 2.68, 2.72, 2.75, 2.75, 2.84, 2.92, 3.05, 3.06, 3.12, 3.15, 3.15]}, "guest_Voronoi_volume_A3": 16.1, "largest_move_of_the_host_A": 0.06, "guest_Bader_charge_e": -0.79, "segregation_energy_eV": -0.3}}, {"form": "in place of Mo, 0.3 Å from the plane (the roomiest site)", "such_places_per_nm2": 4.75, "r²SCAN": {"site_without_the_guest": {"neighbours": "12 Mo at a mean 3.05 Å", "Voronoi_volume_A3": 19.3}, "guest_to_neighbours_A": {"Mo": [2.62, 2.78, 2.79, 2.81, 2.87, 3.04, 3.05, 3.17, 3.23, 3.24, 3.24]}, "guest_Voronoi_volume_A3": 19.1, "largest_move_of_the_host_A": 0.06, "guest_Bader_charge_e": -0.56, "segregation_energy_eV": -0.3}}], "lowest_form": {"segregation_energy_eV": {"r²SCAN": -1.17, "PBEsol": -1.11, "RPBE": -1.06}, "agreement": "The methods agree on the sign. In r²SCAN, PBEsol and RPBE the boundary binds the guest. They span 0.11 eV, or 9% of the largest."}, "cohesion": {"method": "The cell is parted at the weakest cut that was found for the clean boundary (others may be as weak) by 13 Å of vacuum, with a dipole correction, and relaxed. The change in the work of separation is the guest's energy on the faces less that in its lowest form at the boundary (Rice and Wang's measure), so a positive one strengthens it and a negative one embrittles it. This is ideal brittle parting, with no plasticity, and it matters only as far as the guest gathers there. r²SCAN relaxed 4 of the potential's forms on the faces.", "lab_check": "This sort passed its lab check, of the sign of a guest's effect on cohesion in metals. Most of those measurements are loose, and the size of the change is unchecked.", "with_the_guest_in_its_lowest_form_on_or_just_under_either_face": {"form": "in place of Mo, in the outermost plane of a face", "r²SCAN": {"site_without_the_guest": {"neighbours": "5 Mo at a mean 2.65 Å"}, "guest_to_neighbours_A": {"Mo": [2.52, 2.54, 2.56, 2.56, 2.82]}, "largest_move_of_the_host_A": 0.06, "guest_Bader_charge_e": -0.84, "change_in_work_function_eV": 0.11, "segregation_energy_eV": -1.0}, "change_in_work_of_separation_eV_per_guest": {"r²SCAN": 0.17, "PBEsol": 0.18, "RPBE": 0.09}, "at_this_coverage": {"r²SCAN": {"J_m2": 0.03, "percent_of_the_clean_work": 0.7}}, "agreement": "The methods agree on the sign. In r²SCAN, PBEsol and RPBE it raises the work of separation of the boundary. They span 0.09 eV, or 50% of the largest."}, "with_the_guest_left_where_that_cut_finds_it": "the same form"}, "structure": {"about": "The lowest form at the boundary, relaxed in r²SCAN, in Å, from the guest outwards. The boundary is normal to z.", "cell": [[8.912, 0.0, 0.0], [0.0, 9.452, 0.0], [0.0, 0.0, 27.294]], "atoms": "Ru 0.00 0.00 0.00; Mo 0.00 -1.54 -1.97; Mo 0.00 -1.63 1.97; Mo -0.01 2.65 0.15; Mo 2.22 0.53 1.36; Mo -2.23 0.53 1.36; Mo 2.22 0.64 -1.32; Mo -2.23 0.64 -1.32; Mo 0.00 1.15 -2.70; Mo 0.00 1.05 2.74; Mo 2.17 -2.06 0.19; Mo -2.18 -2.06 0.19; Mo 2.22 -0.98 -3.42; Mo -2.22 -0.98 -3.42; Mo 2.22 -1.07 3.46; Mo -2.23 -1.07 3.46; Mo 2.22 3.09 2.00; Mo -2.23 3.09 1.99; Mo 0.00 -4.09 -1.34; Mo 2.23 3.18 -2.01; Mo -2.23 3.18 -2.01; Mo 0.00 -4.19 1.39; Mo 4.46 0.02 0.00; Mo 0.00 -0.44 -4.92; Mo 0.00 -0.54 4.95; Mo 2.22 -3.57 -2.72; Mo -2.22 -3.57 -2.72; Mo 0.00 3.65 3.47; Mo 2.23 1.68 -4.21; Mo -2.23 1.68 -4.21; Mo 2.23 1.58 4.25; Mo -2.23 1.58 4.25; Mo 0.00 3.74 -3.43; Mo 2.22 -3.67 2.77; Mo -2.23 -3.67 2.77; Mo 4.45 -1.54 -2.01; Mo 4.45 -1.63 2.00; Mo 4.45 2.66 0.22; Mo -2.22 -4.72 0.00; Mo 2.22 -4.72 0.00; Mo 0.00 -3.05 -4.23; Mo 0.00 -3.15 4.28; Mo 4.45 1.16 -2.74; Mo 4.45 1.06 2.79; Mo 0.00 2.08 5.72; Mo 0.00 2.19 -5.69; Mo 4.46 -4.09 -1.34; Mo 4.45 -4.19 1.37; Mo 2.23 -2.53 -5.69; Mo -2.23 -2.53 -5.69; Mo 4.45 -0.43 -4.94; Mo 2.23 -2.64 5.72; Mo -2.23 -2.64 5.72; Mo 4.45 -0.54 4.96; Mo 4.45 3.65 3.46; Mo 4.45 3.76 -3.43; Mo 2.23 0.08 -6.39; Mo -2.23 0.08 -6.39; Mo 2.23 -0.03 6.44; Mo -2.23 -0.03 6.44; Mo 4.45 -3.04 -4.22; Mo 2.23 4.18 4.96; Mo -2.23 4.18 4.96; Mo 2.23 4.29 -4.94; Mo -2.23 4.29 -4.94; Mo 4.45 -3.14 4.26; Mo 0.00 -2.01 -7.20; Mo 0.00 -2.11 7.24; Mo 4.46 2.08 5.73; Mo 4.45 2.19 -5.70; Mo 0.00 -4.65 -6.40; Mo 0.00 0.61 -7.90; Mo 0.00 0.50 7.94; Mo 0.00 4.70 6.44; Mo 2.23 2.72 -7.19; Mo -2.23 2.72 -7.19; Mo 2.23 2.61 7.23; Mo -2.23 2.61 7.23; Mo 4.46 -2.01 -7.19; Mo 4.46 -2.11 7.24; Mo -2.23 -1.49 -8.67; Mo 2.23 -1.49 -8.67; Mo 4.45 -4.65 -6.40; Mo -4.46 0.61 -7.91; Mo -2.23 -1.60 8.70; Mo 2.23 -1.60 8.70; Mo -4.46 0.50 7.94; Mo 4.46 4.70 6.44; Mo -2.23 -4.12 -7.91; Mo 2.23 -4.12 -7.91; Mo 0.00 3.13 8.70; Mo 0.00 3.24 -8.67; Mo -2.23 -4.23 7.94; Mo 2.23 -4.23 7.94; Mo 2.23 1.11 -9.37; Mo -2.23 1.11 -9.37; Mo 2.23 1.00 9.41; Mo -2.23 1.00 9.41; Mo 0.00 -3.61 -9.37; Mo 0.00 -3.72 9.41; Mo 0.00 -0.96 -10.17; Mo -4.46 3.13 8.70; Mo 0.00 -1.06 10.21; Mo -4.45 3.24 -8.67; Mo 0.00 1.64 -10.86; Mo -4.46 -3.61 -9.37; Mo 0.00 1.54 10.91; Mo -4.46 -3.72 9.41; Mo -2.23 3.66 10.20; Mo 2.23 3.66 10.20; Mo -2.23 3.77 -10.17; Mo 2.23 3.77 -10.17; Mo -4.45 -0.96 -10.17; Mo -4.45 -1.06 10.21; Mo -2.23 -3.08 -10.86; Mo 2.23 -3.08 -10.86; Mo -2.23 -3.19 10.91; Mo 2.23 -3.19 10.92; Mo -2.23 -0.49 11.62; Mo 2.23 -0.49 11.62; Mo -2.23 -0.39 -11.64; Mo 2.23 -0.39 -11.64; Mo -4.45 1.64 -10.86; Mo -4.45 1.54 10.91; Mo 0.00 4.24 11.62; Mo 0.00 4.33 -11.64; Mo 0.00 -2.55 -12.26; Mo 0.00 -2.67 12.30; Mo -2.23 2.17 -12.26; Mo 2.23 2.17 -12.26; Mo -2.23 2.06 12.30; Mo 2.23 2.06 12.30; Mo -4.45 4.24 11.62; Mo -4.45 4.33 -11.64; Mo -4.45 -2.55 -12.26; Mo -4.45 -2.67 12.30; Mo 0.00 0.05 -13.43; Mo 0.00 2.68 13.65; Mo -2.23 -2.05 13.65; Mo 2.23 -2.05 13.65; Mo -4.45 0.05 -13.43; Mo -2.23 -4.68 -13.43; Mo 2.23 -4.68 -13.43; Mo -4.45 2.68 13.65"}, "run_times": ["relaxations with the learned potential PET-MAD, which propose the guest's sites, 3 runs (128 to 144 atoms): 58 to 120 s each on 16 vCPUs (AMD EPYC, Intel Xeon).", "r²SCAN relaxation, 13 runs (128 to 144 atoms): 177 to 1,474 s each on 8 vCPUs (AMD EPYC).", "r²SCAN single point, with a search for lower electronic states, in the DFT code (128 atoms): 340 s on 16 vCPUs (AMD EPYC).", "r²SCAN single point, with a search for lower electronic states, in the DFT code, 5 runs (128 to 144 atoms): 47 to 56 s each on one H200.", "PBEsol stresses of the perfect crystal, for its lattice, in the DFT code (1 atoms): 5 s on 16 vCPUs (AMD EPYC).", "PBEsol single point, with a search for lower electronic states, in the DFT code, 5 runs (128 to 144 atoms): 25 to 46 s each on one H200.", "RPBE stresses of the perfect crystal, for its lattice, in the DFT code (1 atoms): 4 s on 16 vCPUs (AMD EPYC).", "RPBE single point, with a search for lower electronic states, in the DFT code, 3 runs (128 to 144 atoms): 15 to 39 s each on one H200.", "r²SCAN single point, with a search for lower electronic states, in the DFT code, 5 runs (144 atoms): 54 to 98 s each on one H100.", "RPBE single point, with a search for lower electronic states, in the DFT code, 3 runs (144 atoms): 34 to 51 s each on one H100.", "r²SCAN relaxation, 4 runs (144 to 145 atoms): 19 to 23 s each on one H200.", "r²SCAN relaxation, 2 runs (144 atoms): 19 to 24 s each on one H100.", "PBEsol single point, with a search for lower electronic states, in the DFT code (144 atoms): 44 s on one H100."]}